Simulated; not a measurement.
{"material": "amorphous Si₈₀Sc₂₀ oxynitride with 22% N", "family": "silicate, aluminate and oxynitride glasses", "design": {"Al": 0, "Mg": 0, "Sr": 0, "La": 0, "Y": 0, "Sc": 20, "Ta": 0, "Ti": 0, "nitrogen": 22}, "nominal_atomic_percent": {"Si": 29.5, "Sc": 7.38, "O": 49.24, "N": 13.89}, "method": "One small cell of this glass, which a learned potential quenched from the melt. r²SCAN in the DFT code relaxed the atoms without spin, in a cell whose volume the potential had set, and HSE06 was run on the result. A gap lies between a cell's highest filled and lowest empty levels at Γ, so tail and defect states count. The formation energy is from the elements' crystals and O₂ and N₂ molecules, with no correction. The quench is many orders of magnitude faster than any real melt's, and the glass has no hydrogen or pores, so a deposited film may be denser or lighter. This composition may crystallise, unmix or lose nitrogen when it is really melted.", "check_against_measurements": "None of these values has been checked against measurements.", "atoms_in_the_cell": {"N": 12, "O": 41, "Sc": 6, "Si": 25}, "shows_crystalline_order": false, "formation_energy_ev_per_atom": -2.564, "r2scan_gap_ev": 2.604, "hse06_gap_ev": 3.862, "relaxation": {"converged": true, "steps": 7, "energy_change_ev": -0.118, "largest_force_left_ev_per_angstrom": 0.046}, "structure_from_the_learned_potential": {"cubic_cell_side_angstrom": 10.393, "positions_angstrom": {"N": [[5.868, 0.663, 4.281], [3.423, 3.95, 4.926], [5.282, 10.251, 1.56], [6.792, 3.805, 5.147], [10.177, 7.435, 6.841], [1.22, 2.4, 6.475], [8.351, 0.04, 2.73], [0.313, 5.481, 2.078], [6.655, 4.577, 7.873], [3.991, 4.639, 8.782], [5.055, 5.788, 6.334], [3.36, 9.689, 3.486]], "O": [[8.669, 8.494, 4.782], [1.527, 6.253, 8.439], [4.032, 2.025, 2.807], [9.224, 3.222, 8.082], [2.117, 5.358, 0.269], [2.99, 1.277, 5.013], [6.607, 8.144, 0.299], [9.088, 0.204, 7.358], [6.885, 8.207, 2.858], [9.836, 6.147, 4.482], [8.884, 5.545, 9.304], [3.874, 6.796, 4.144], [5.405, 4.294, 2.928], [4.981, 9.57, 9.261], [0.22, 4.831, 6.701], [9.537, 2.238, 1.472], [2.346, 6.299, 6.015], [5.42, 7.03, 8.699], [4.323, 1.582, 10.047], [1.101, 1.123, 3.121], [1.395, 3.692, 8.801], [4.454, 7.763, 1.892], [0.736, 7.902, 0.485], [8.041, 0.351, 9.837], [4.25, 2.369, 6.955], [9.509, 7.928, 2.389], [7.73, 6.315, 6.028], [0.659, 0.292, 0.671], [1.814, 7.682, 2.793], [6.632, 1.257, 7.775], [7.192, 2.421, 2.801], [7.282, 3.215, 9.961], [8.224, 1.474, 5.085], [2.925, 4.507, 2.487], [10.14, 3.536, 3.954], [7.249, 8.952, 8.175], [0.925, 10.088, 5.131], [8.076, 4.9, 2.943], [0.848, 9.151, 8.818], [2.887, 9.656, 0.231], [1.513, 2.912, 1.185]], "Sc": [[5.24, 2.778, 8.809], [0.218, 9.553, 6.937], [7.846, 1.62, 0.89], [6.181, 1.915, 5.939], [10.063, 7.118, 9.117], [10.212, 1.838, 4.863]], "Si": [[9.049, 7.096, 5.533], [7.77, 0.16, 8.275], [4.329, 0.046, 0.086], [0.497, 7.208, 2.008], [9.669, 4.95, 3.375], [0.39, 3.435, 7.543], [3.963, 3.599, 3.289], [0.601, 1.637, 1.589], [1.643, 4.495, 1.54], [5.153, 5.584, 8.043], [3.388, 7.96, 3.114], [8.383, 8.813, 3.169], [4.659, 0.497, 3.101], [1.0, 6.212, 6.842], [6.891, 3.919, 3.472], [1.329, 9.413, 10.343], [2.908, 2.595, 5.981], [2.388, 4.938, 9.147], [5.851, 8.578, 1.673], [7.442, 1.0, 3.722], [6.084, 8.403, 9.173], [2.102, 0.229, 4.156], [3.692, 5.672, 5.319], [8.075, 4.171, 8.87], [6.648, 5.112, 6.174]]}}, "structure_relaxed_by_dft": {"cubic_cell_side_angstrom": 10.393, "positions_angstrom": {"N": [[5.862, 0.655, 4.276], [3.442, 3.945, 4.913], [5.278, 10.236, 1.564], [6.769, 3.779, 5.137], [10.181, 7.435, 6.823], [1.21, 2.421, 6.477], [8.349, 0.022, 2.744], [0.309, 5.472, 2.082], [6.663, 4.582, 7.86], [4.002, 4.672, 8.785], [5.057, 5.77, 6.335], [3.353, 9.693, 3.488]], "O": [[8.662, 8.478, 4.791], [1.53, 6.271, 8.427], [4.013, 2.012, 2.783], [9.236, 3.219, 8.094], [2.113, 5.37, 0.269], [2.995, 1.291, 5.015], [6.611, 8.146, 0.322], [9.092, 0.189, 7.32], [6.869, 8.187, 2.885], [9.847, 6.141, 4.475], [8.891, 5.558, 9.267], [3.863, 6.808, 4.151], [5.405, 4.275, 2.902], [5.008, 9.579, 9.272], [0.203, 4.842, 6.72], [9.553, 2.271, 1.479], [2.353, 6.263, 6.018], [5.466, 7.037, 8.696], [4.325, 1.581, 10.053], [1.1, 1.147, 3.133], [1.407, 3.722, 8.795], [4.445, 7.757, 1.899], [0.71, 7.896, 0.477], [8.109, 0.405, 9.825], [4.233, 2.379, 6.962], [9.499, 7.92, 2.405], [7.734, 6.283, 6.011], [0.647, 0.289, 0.692], [1.809, 7.687, 2.785], [6.642, 1.252, 7.777], [7.201, 2.408, 2.797], [7.284, 3.23, 9.956], [8.215, 1.474, 5.086], [2.919, 4.517, 2.483], [10.151, 3.535, 3.968], [7.292, 8.956, 8.22], [0.925, 10.119, 5.146], [8.071, 4.892, 2.954], [0.803, 9.171, 8.827], [2.877, 9.661, 0.198], [1.522, 2.905, 1.172]], "Sc": [[5.202, 2.768, 8.797], [0.227, 9.558, 6.936], [7.868, 1.639, 0.886], [6.142, 1.891, 5.938], [10.068, 7.088, 9.108], [10.189, 1.837, 4.878]], "Si": [[9.039, 7.077, 5.525], [7.788, 0.174, 8.282], [4.334, 0.038, 0.087], [0.484, 7.201, 2.012], [9.657, 4.936, 3.376], [0.391, 3.452, 7.554], [3.961, 3.59, 3.274], [0.6, 1.639, 1.601], [1.64, 4.486, 1.532], [5.183, 5.595, 8.044], [3.381, 7.967, 3.113], [8.365, 8.809, 3.186], [4.66, 0.499, 3.094], [0.999, 6.214, 6.83], [6.885, 3.895, 3.462], [1.31, 9.42, 10.344], [2.898, 2.603, 5.978], [2.401, 4.956, 9.147], [5.85, 8.563, 1.692], [7.441, 0.995, 3.725], [6.11, 8.409, 9.191], [2.102, 0.244, 4.164], [3.704, 5.667, 5.311], [8.07, 4.165, 8.859], [6.645, 5.079, 6.163]]}}, "run_times": ["a learned potential's quench at 7 K/ps in LAMMPS, 4 melts to a run, 4 runs (399 to 401 atoms): 3,797 to 4,930 s each on 4 vCPUs (AMD EPYC).", "a learned potential's quench of 6 small cells in LAMMPS (84 atoms): 305 s on 4 vCPUs (AMD EPYC).", "r²SCAN relaxation, 6 runs (76 to 84 atoms): 24 to 64 s each on 16 vCPUs (AMD EPYC, Intel Xeon).", "r²SCAN single point, 6 runs (76 to 84 atoms): 6 to 14 s each on 16 vCPUs (AMD EPYC, Intel Xeon).", "HSE06 single point, 6 runs (76 to 84 atoms): 14 to 35 s each on 16 vCPUs (AMD EPYC, Intel Xeon)."]}